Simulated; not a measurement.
{"step": "Ti(CH3)Cl3* → Ti(CH3)Cl2* + Cl*", "face": "Al₃Ti(110)", "method": "r²SCAN+rVV10 single points in two plane-wave PAW programs, our DFT code and VASP 6.6.1 (at 600 eV, mostly on its GW or hard potentials, with real-space projectors and from a rough start in RPBE), on a saddle and the minima on its two sides, as rev-vdW-DF2 made them from a learned potential's path. They share the slab of 84 atoms, the k-mesh and the smearing. Both values are without spin, so that they can be compared. rev-vdW-DF2 found no moment at the saddle, though r²SCAN may have a lower, magnetic state. The minima needn't be the lowest states of the reactants and products, and a star marks what is adsorbed. This tests the programs, and says nothing of the functional's own error.", "bonded": {"before": "Ti to 4 Al and 1 Ti; C to 1 Al; Cl to 1 Al (×3)", "top": "Ti to 4 Al and 1 Ti; C to 1 Al; Cl to 1 Al (×3)", "after": "Ti to 4 Al and 1 Ti; C to 1 Al; Cl to 1 Al (×3)"}, "top_above_the_minimum_before_it_eV": {"our DFT code": 0.62, "VASP": 0.62, "difference": "0.000 eV, 0.0% of their mean size"}, "top_above_the_minimum_after_it_eV": {"our DFT code": 0.014, "VASP": 0.015, "difference": "0.001 eV, of values near zero"}, "run_times": ["r²SCAN+rVV10 single point on a slab in our DFT code, with a search for lower electronic states, 3 runs (92 atoms): 135 to 490 s each on 16 vCPUs (AMD EPYC, Intel Xeon)."]}